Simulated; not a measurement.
{"title": "Diffusion of Os through ordered TiAlN₂, as an interstitial", "series": ["Guests in ordered TiAlN₂, between the sites", "Os in conducting nitrides, between the sites"], "method": "Plane-wave PAW DFT in our DFT code, in a neutral periodic cell of the ideal crystal, of fixed size, at 0 K, with no zero-point energy or spin–orbit coupling. The learned potential PET-OMat-S 1.0 proposed starting structures, and gives none of the values. r²SCAN relaxed them with quicker settings: a 2×2×2 k-mesh, a smearing of 0.2 eV, coarser grids, larger cores for a host's late metals, and plane waves that fade out around 390 eV. r²SCAN's energies are single points at those structures, on a 6×6×6 mesh (interpolated from a coarser one) with that cutoff at 570 eV and a search for lower electronic and magnetic states, and are extrapolated from a smearing of 0.1 eV to none. PBEsol, RPBE and optB86b-vdW gave single points on the coarse mesh, with spin only where r²SCAN has moments and with those structures stretched to each one's own lattice, and take r²SCAN's correction for the mesh.", "search": "The potential found 16 forms and tried 41 paths between them. r²SCAN then made 19 relaxations, screened the saddles that could matter by single points, and made 8 climbing-image elastic bands, from bent starts. No saddle's vibrations were calculated. The search lets the guest push out a host atom that stays near, but adds no other defect to the ideal crystal. This is diffusion through the perfect lattice, while in a real film grain boundaries are often much faster.", "definitions": "The migration barrier is the highest saddle of the lowest path found on which the guest can travel without end, over the defect's lowest form. The highest saddle over the guest's own element is the solution energy plus the barrier. The guest comes from hexagonal close-packed Os. A relaxation volume is by how much the defect would swell the crystal at a fixed shape (which the bulk modulus also assumes), and directions are on the conventional cell's three axes.", "known_errors": "Interstitials' barriers in compounds haven't been checked against measurements. In tests, a final mesh 1.6 times as dense moved 9 barriers by 0.01 eV on average (0.4% of their size, and 0.03 eV at most), and 21 vacancies' formation energies by 0.03 eV on average (1.4% of their size, and 0.13 eV at most). Cells of twice the size moved 14 barriers by 0.09 eV on average (3.0% of their size, and 0.39 eV at most), and 12 vacancies' formation energies by 0.07 eV on average (2.3% of their size, and 0.29 eV at most). VASP in our DFT code's place moved 7 barriers by 0.01 eV on average (0.3% of their size, and 0.02 eV at most), and 4 vacancies' formation energies by 0.01 eV on average (0.3% of their size, and 0.02 eV at most). The search can miss a lower path or form. Of 53 routes that a test searched again, twice as hard and with other potentials, 4 ended with a saddle or a resting form over 0.1 eV lower, and 2 with one that much higher, by up to 23% of the barrier. ", "host": {"name": "ordered TiAlN₂", "structure": "rock salt with its two metals in the γ-LiFeO₂ order, as a model of the random alloy", "space_group": "I4_1/amd (141)", "r²SCAN lattice constants, Å": [4.155, 4.155, 8.316], "r²SCAN bulk modulus, GPa": 278, "supercell": "128 sites, at least 11.75 Å from their images", "formation energy, eV per atom": {"r²SCAN": -1.56, "PBEsol": -1.51, "RPBE": -1.14, "optB86b-vdW": -1.54}, "r²SCAN mean Bader charges, e": {"Ti": 1.84, "Al": 2.54, "N": -2.19}}, "values": {"migration barrier, eV": {"r²SCAN": 1.98, "PBEsol": 1.88, "RPBE": 1.85, "optB86b-vdW": 1.91}, "solution energy, eV": {"r²SCAN": 10.55, "PBEsol": 10.41, "RPBE": 9.64, "optB86b-vdW": 10.18}, "highest saddle over the guest's own element, eV": {"r²SCAN": 12.53, "PBEsol": 12.28, "RPBE": 11.49, "optB86b-vdW": 12.09}, "directions": "That barrier is for travel along [1 0 0] or any equivalent.", "migration barrier in all three dimensions, eV": {"r²SCAN": 2.14, "PBEsol": 1.93, "RPBE": 1.98, "optB86b-vdW": 1.99}, "agreement": "r²SCAN, PBEsol, RPBE and optB86b-vdW put the migration barrier from 1.85 to 1.98 eV, a spread of 7% of r²SCAN's value."}, "rates": {"about": "Each is log₁₀ of a rate in s⁻¹, as ν exp(−E/kT) with that functional's energy. ν is 3.7 THz, the frequency in a sine-shaped well of the limiting hop's r²SCAN height, length and mass. That leaves out the entropy and the number of equivalent hops, which can add two or more decades, and an error of 0.1 eV is 0.75 decades at 400 °C.", "one interstitial's passages over the highest saddle": {"100 °C": {"r²SCAN": -14.2, "PBEsol": -12.8, "RPBE": -12.4, "optB86b-vdW": -13.3}, "400 °C": {"r²SCAN": -2.3, "PBEsol": -1.5, "RPBE": -1.3, "optB86b-vdW": -1.7}, "800 °C": {"r²SCAN": 3.3, "PBEsol": 3.8, "RPBE": 3.9, "optB86b-vdW": 3.6}}}, "the lowest form, in r²SCAN": {"form": "The guest lies off the sites, 1.3 Å from the nearest. Empty or shared site: Al (1.3 Å from the guest). An atom of Al (2.2 Å from the guest) lies off the sites, 1.81 Å from an atom of N.", "guest's nearest atoms' distances, Å": {"N": [1.93, 1.99, 2.21], "Al": [2.16, 2.27], "Ti": [2.34, 2.44]}, "guest's Bader charge, e": -0.79, "guest's Bader volume, Å³": 16.5, "guest's moment, μB": 0.01, "relaxation volume, Å³": 28.4, "atoms around the guest (x y z from it, Å)": "N -1.63 -0.43 0.93; N 1.27 -0.38 -1.48; Al 1.49 -0.91 1.26; N 0.98 1.78 0.87; Al -1.49 -0.67 -1.58; Ti -1.26 1.75 0.90; Ti 1.01 1.70 -1.43; N -1.18 1.72 -1.44; Ti -1.08 -2.41 0.71; Ti 0.90 -2.39 -1.22; Ti -1.05 -0.43 2.76; N 1.07 -2.70 0.97; N 1.04 -0.46 2.96; N -1.21 -2.60 -1.47; N 3.19 -0.48 0.71; Al 3.13 -0.46 -1.30; Al 0.99 1.64 2.85"}, "the highest saddle, in r²SCAN": {"on a hop in which": "the guest moves 1.9 Å and an atom of Al moves 1.08 Å", "guest's nearest atoms' distances, Å": {"N": [1.92, 1.95], "Ti": [2.03, 2.44, 2.44], "Al": [2.2]}, "guest's Bader charge, e": -0.36, "guest's Bader volume, Å³": 15.0, "guest's moment, μB": 0.02, "relaxation volume, Å³": 29.6, "atoms around the guest (x y z from it, Å)": "N -1.19 0.00 -1.50; N 1.60 0.00 1.12; Ti -1.29 0.00 1.56; Al 1.73 0.00 -1.36; Ti -0.84 2.01 -1.10; Ti -0.84 -2.01 -1.10; N -0.92 2.13 1.24; N -0.92 -2.13 1.24; Al 1.36 2.09 1.03; Al 1.36 -2.10 1.03; N 1.37 2.11 -0.99; N 1.37 -2.11 -0.99; N -3.06 0.00 0.91; Al -3.01 0.00 -1.10; Al -0.77 0.00 -3.26; N 1.31 0.00 -3.13; Ti 1.29 0.00 3.14; N -0.77 0.00 3.40"}, "path": {"about": "Energies here are r²SCAN's with the quicker settings, over form A, which is the lowest with the final ones. These hops can be repeated without end, and each round advances the guest by 2.08 Å along [1 0 0] on average.", "forms": {"A": {"energy, eV": 0.0, "form": "The guest lies off the sites, 1.3 Å from the nearest. Empty or shared site: Al (1.3 Å from the guest). An atom of Al (2.2 Å from the guest) lies off the sites, 1.81 Å from an atom of N."}}, "hops": [{"from": "A", "to": "A", "in which": "the guest moves 0.56 Å", "top, eV": 0.14}, {"from": "A", "to": "A", "in which": "the guest moves 1.9 Å and an atom of Al moves 1.08 Å", "top, eV": 2.03}]}, "run_times": ["r²SCAN relaxation of the perfect supercell, in our DFT code (128 atoms): 61 s on 16 vCPUs (AMD EPYC).", "r²SCAN single points at the full cutoff, on the fine mesh with a search for lower electronic states, and on the coarse mesh, in our DFT code (128 atoms): 1,390 s on 16 vCPUs (Intel Xeon).", "single points in PBEsol, RPBE, optB86b-vdW, in our DFT code (128 atoms): 119 s on 8 vCPUs (AMD EPYC).", "relaxations of a reference crystal or molecule in each functional, in our DFT code, 10 runs (1 to 8 atoms): 6 to 370 s each on 8 vCPUs (AMD EPYC, Intel Xeon).", "a search for forms and paths with the learned potential PET-OMat-S 1.0, which only proposes structures (129 atoms): 1,258 s on 8 vCPUs (AMD EPYC).", "a stretch of the search for the lowest path, which is many r²SCAN relaxations and elastic bands, in our DFT code (129 atoms): 191 s on one H100.", "r²SCAN single points at the full cutoff, on the fine mesh with a search for lower electronic states, and on the coarse mesh, in our DFT code, 3 runs (129 atoms): 53 to 95 s each on one H100.", "single points in PBEsol, RPBE, optB86b-vdW, in our DFT code (129 atoms): 44 s on one H100."]}